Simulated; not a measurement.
{"material": "R-3m Bi₂Se₃(0001) on P6₃/mmc SrCuAs(0001)", "family": "junctions of semiconductors and insulators", "design": {"substrate": "SrCuAs", "film": "Bi2Se3", "fit": 1}, "method": "One abrupt interface between two stoichiometric slabs in vacuum, at 0 K, with the film strained to the substrate. Indices are on the axes of each space group's standard setting. Each crystal was relaxed beforehand in r²SCAN+rVV10 in VASP. The learned potential PET-MAD ranked its faces and endings, and with D3 chose the arrangement, and but for magnetic metals and some other magnets set the film's thinning and inner displacements and each slab's far face, which DFT holds as they are. r²SCAN+rVV10 in our DFT code (PAW, 480 eV, dipole correction) relaxed up to 6 Å on each side of the interface, and the same atoms of each slab alone, for up to three pairs of endings. The values are those of the pair with the highest work of separation less the cost of its two cuts, which is the potential's less what the bare slabs gain in DFT. Band edges are those of the unstrained bulk crystals in HSE06, plus any spin–orbit shift, lined up by the atoms' potentials in each slab's middle, and followed to the interface along any field there. The spin–orbit shifts of SrCuAs and Bi₂Se₃ are HSE06's own, on that build. They're how far the whole zone's edges move, against the mean potential, when the coupling is turned on.", "check_against_measurements": {"summary": "The valence offsets were compared with published measurements on 103 pairs, whatever face was measured, and the conduction offsets on 40, many of them derived from measured gaps. They were 0.91 and 0.93 eV off (root mean square). Half of the valence offsets were within 0.38 eV, but 19 missed by over 1 eV, and the worst by 3.9 eV. Sorted afterwards, those with a face that is said to be made neutral by a partly filled plane, or with a warning of a field, did no better than predicting no change, and those with a gap of over 6 eV were about 1.2 eV off. The work and the dipole are unchecked. About a fifth of the library was added after this comparison: most of its magnets, ordered alloys and semimetals, every crystal of over 24 atoms, and those with Pr, Nd or a noble gas.", "properties": {"valence offset": {"bar": "missed, with a mean error in a change of 0.92 eV, against a bar of 0.35 and 1.76 for predicting no change", "least_change_taken_as_resolved": "0.95 eV"}, "conduction offset": {"bar": "missed, with a mean error in a change of 0.70 eV, against a bar of 0.35 and 1.42 for predicting no change", "least_change_taken_as_resolved": "0.95 eV"}}}, "known_limit": "Our DFT code often warns that a k-mesh, which is shifted off Γ, lacks the crystal's symmetry. For 107 bulk crystals with that warning, the HSE06 gaps were within 0.1 eV of VASP's. Its effect on the slabs is untested.", "warnings": ["Nothing tests how far the two crystals would react in time, or whether this interface could be grown. Other faces, endings or oxygen contents can give very different values."], "caution": "Some of these results are doubtful; see the notes after them.", "substrate": {"formula": "SrCuAs", "space_group": "P6_3/mmc", "lattice_lengths_A": [4.242, 4.242, 8.512], "face": "(0001)", "cells_in_the_ending": 2, "outer_planes_before_relaxing": "Sr, Cu₂As₂ at 2.1 Å", "on_the_relaxed_bare_face": "each element's outermost atom lies at a depth of 0.0 Å for Sr, 1.6 Å for As and 1.6 Å for Cu", "hse06_gap_eV": 0.5, "r2scan_rvv10_gap_without_spin_orbit_coupling_eV": 0.11, "spin_orbit_coupling_included": true, "bare_ionisation_energy_eV": 1.86, "bare_electron_affinity_eV": 1.36}, "film": {"formula": "Bi2Se3", "space_group": "R-3m", "lattice_lengths_A": [4.148, 4.148, 29.205], "face": "(0001)", "cells_in_the_ending": 1, "outer_planes_before_relaxing": "Se, Bi at 1.6 Å", "on_the_relaxed_bare_face": "each element's outermost atom lies at a depth of 0.0 Å for Se and 1.5 Å for Bi", "note": "The lattice lengths are the unstrained crystal's, and the bare levels the strained film's.", "hse06_gap_eV": null, "r2scan_rvv10_gap_without_spin_orbit_coupling_eV": 0.57, "spin_orbit_coupling_included": true, "bare_ionisation_energy_eV": null, "bare_electron_affinity_eV": null}, "fit": "2 cells of Bi₂Se₃(0001) on 2 of SrCuAs(0001), with [1-210] along [2-1-10], in 31.2 Å² and 66 atoms; the film is strained by +2.3% and +2.3% in the plane and −2.2% along its normal", "values": {"valence_offset_eV": null, "conduction_offset_eV": null, "work_of_separation_J_per_m2": 1.06, "shortest_distance_across_A": 3.14, "interface_dipole_eV": null, "alignment": null}, "standard_errors": {"valence_offset_eV": null, "conduction_offset_eV": null, "interface_dipole_eV": null}, "definitions": {"valence_offset_eV": "The film's valence edge less the substrate's.", "conduction_offset_eV": "The film's conduction edge less the substrate's.", "work_of_separation_J_per_m2": "The energy to part the interface into two relaxed slabs, with the film still strained.", "shortest_distance_across_A": "The shortest distance between an atom of the substrate and one of the film.", "interface_dipole_eV": "How far joining raises the film's levels against the substrate's, from where a common vacuum level puts them.", "standard_errors": "Rough allowances for tied endings, a field in a slab, charge in r²SCAN's bands or a semimetal's gap on the k-mesh. They aren't statistical, and leave out the method's own error."}, "search": ["the learned potential PET-MAD, with D3's dispersion, relaxed 32 placings, and has a work of separation of 1.15 J/m² for this one", "SrCuAs(0001) is made neutral by a partly filled outer plane, and ends, before relaxing and in 2 cells of its face, in Sr, Cu₂As₂ at 2.1 Å", "Bi₂Se₃ ends, before relaxing and in one cell of its face, in Se, Bi at 1.6 Å"], "other_endings": [], "bonding": "shortest distance across 3.14 Å (Se–Sr, the film's atom first); contacts within 1.17 times their covalent radii and 0.7 Å of both atoms' shortest: Se–Sr 9.6 per nm² at 3.14–3.19 Å", "structure": {"cell_A": [[-2.121, 3.674, 0.0], [-6.363, -3.674, 0.0], [0.0, 0.0, 67.2]], "symbols": "Sr Cu As Cu As Sr Sr Cu As Cu As Sr Sr Cu As Cu As Sr Sr Cu As Cu As Sr Sr Cu As Cu As Sr Sr Cu As Cu As Sr Se Bi Se Bi Se Se Bi Se Bi Se Se Bi Se Bi Se Se Bi Se Bi Se Se Bi Se Bi Se Se Bi Se Bi Se", "substrate_atoms": 36, "positions_from_the_learned_potential_A": [[-6.3, -3.64, 7.15], [-4.3, 2.42, 8.85], [-2.15, 1.21, 8.83], [-6.31, -1.19, 8.98], [-4.24, -2.44, 8.97], [-0.01, -0.01, 11.05], [-4.23, 0.01, 11.02], [-2.12, 1.22, 13.15], [-4.24, 2.45, 13.15], [-4.24, -2.45, 13.15], [-6.36, -1.22, 13.15], [0.0, 0.0, 15.27], [-4.24, -0.0, 15.27], [-4.24, 2.45, 17.4], [-2.12, 1.22, 17.4], [-6.36, -1.22, 17.4], [-4.24, -2.45, 17.4], [0.0, 0.0, 19.53], [-4.24, -0.0, 19.53], [-2.12, 1.22, 21.66], [-4.24, 2.45, 21.66], [-4.24, -2.45, 21.66], [-6.36, -1.22, 21.66], [0.0, 0.0, 23.79], [-4.24, -0.0, 23.79], [-4.24, 2.45, 25.91], [-2.12, 1.22, 25.91], [-6.36, -1.22, 25.91], [-4.24, -2.45, 25.91], [-0.02, -0.01, 28.1], [-4.23, 0.01, 28.07], [-2.07, 1.25, 30.24], [-2.12, -1.22, 30.19], [-6.4, 1.2, 30.1], [-6.36, -1.22, 30.09], [-4.29, -0.02, 32.14], [-0.02, -0.0, 60.05], [-2.15, -1.23, 58.56], [-2.14, 1.22, 56.65], [-4.26, -0.01, 54.78], [-2.15, -1.23, 53.27], [-2.15, 1.22, 50.56], [-4.27, -0.01, 49.05], [-2.15, -1.23, 47.15], [-2.14, 1.22, 45.26], [-4.27, -0.01, 43.75], [-2.15, -1.23, 41.05], [-2.15, 1.22, 39.53], [-4.3, -0.02, 37.57], [-2.12, -1.21, 35.77], [-2.17, 1.21, 34.21], [-4.27, -0.0, 60.05], [-6.39, -1.23, 58.56], [-4.26, -2.45, 56.65], [-0.02, -0.01, 54.78], [-6.39, -1.23, 53.27], [-4.27, -2.46, 50.56], [-0.03, -0.01, 49.05], [-6.39, -1.23, 47.15], [-4.26, -2.46, 45.26], [-0.02, -0.01, 43.75], [-6.39, -1.23, 41.05], [-4.27, -2.46, 39.53], [-6.36, -3.66, 37.53], [-6.4, -1.24, 35.81], [-4.23, -2.44, 34.21]], "relaxed_positions_A": [[-6.3, -3.64, 7.15], [-4.3, 2.42, 8.85], [-2.15, 1.21, 8.83], [-6.31, -1.19, 8.98], [-4.24, -2.44, 8.97], [-0.01, -0.01, 11.05], [-4.23, 0.01, 11.02], [-2.12, 1.22, 13.15], [-4.24, 2.45, 13.15], [-4.24, -2.45, 13.15], [-6.36, -1.22, 13.15], [0.0, 0.0, 15.27], [-4.24, 0.0, 15.27], [-4.24, 2.45, 17.4], [-2.12, 1.22, 17.4], [-6.36, -1.22, 17.4], [-4.24, -2.45, 17.4], [0.0, 0.0, 19.53], [-4.24, 0.0, 19.53], [-2.12, 1.22, 21.66], [-4.24, 2.45, 21.66], [-4.24, -2.45, 21.66], [-6.36, -1.22, 21.66], [0.0, 0.0, 23.79], [-4.24, 0.0, 23.79], [-4.24, 2.45, 25.91], [-2.12, 1.22, 25.91], [-6.36, -1.22, 25.91], [-4.24, -2.45, 25.91], [-0.01, -0.01, 28.08], [-4.22, 0.01, 28.05], [-2.06, 1.26, 30.33], [-2.11, -1.22, 30.22], [-6.38, 1.22, 30.15], [-6.35, -1.22, 30.11], [-4.29, -0.03, 32.23], [-0.05, -0.02, 60.03], [-2.17, -1.25, 58.54], [-2.17, 1.2, 56.64], [-4.29, -0.02, 54.76], [-2.17, -1.25, 53.25], [-2.18, 1.2, 50.55], [-4.3, -0.02, 49.03], [-2.17, -1.25, 47.14], [-2.17, 1.2, 45.24], [-4.29, -0.02, 43.73], [-2.18, -1.25, 41.03], [-2.17, 1.2, 39.52], [-4.31, -0.03, 37.57], [-2.16, -1.24, 35.77], [-2.14, 1.22, 34.23], [-4.29, -0.02, 60.03], [-6.41, -1.25, 58.54], [-4.29, -2.47, 56.64], [-0.05, -0.02, 54.76], [-6.41, -1.25, 53.25], [-4.3, -2.47, 50.55], [-0.05, -0.02, 49.03], [-6.42, -1.25, 47.14], [-4.29, -2.47, 45.24], [-0.05, -0.02, 43.73], [-6.42, -1.25, 41.03], [-4.3, -2.47, 39.52], [-6.39, -3.68, 37.56], [-6.44, -1.26, 35.89], [-4.23, -2.44, 34.24]], "largest_force_eV_per_A": 0.023}, "notes_on_the_results": {"warnings": ["Alone, the slab of SrCuAs has states deep in its gap, as a face that isn't fully reconstructed does. Its bare levels, the dipole and the work may therefore be far from a real surface's, and so may the line-up where the crystals hardly bond.", "The slab of Bi₂Se₃ carries a field. The values are less sure for that.", "Over the whole zone, and with spin–orbit coupling, HSE06 leaves Bi₂Se₃ next to no gap, so it has no band edges to line up.", "The comparison with measurements had no search of the whole zone, and took every spin–orbit shift from r²SCAN, so it doesn't test how the edges of SrCuAs are found here."], "why_null": "Values of valence_offset_eV, conduction_offset_eV, interface_dipole_eV, alignment, hse06_gap_eV, bare_ionisation_energy_eV and bare_electron_affinity_eV that aren't known to be sound are left out."}, "run_times": ["structure search with the learned potential PET-MAD and D3 (66 atoms): 101 s on 16 vCPUs (Intel Xeon).", "r²SCAN+rVV10 potentials and edges of a bulk crystal in our DFT code, 2 runs (5 to 6 atoms): 8 to 10 s each on 16 vCPUs (AMD EPYC, Intel Xeon).", "HSE06 band edges of a bulk crystal in our DFT code, 2 runs (5 to 6 atoms): 9 to 10 s each on 16 vCPUs (AMD EPYC).", "r²SCAN+rVV10 relaxation of a slab in our DFT code, 2 runs (30 to 66 atoms): 69 to 356 s each on 16 vCPUs (Intel Xeon).", "r²SCAN+rVV10 single point of a slab in our DFT code, 2 runs (36 to 66 atoms): 832 to 1,082 s each on 16 vCPUs (Intel Xeon).", "r²SCAN+rVV10 relaxation of a slab in our DFT code (36 atoms): 168 s on 16 vCPUs (Intel Xeon).", "r²SCAN+rVV10 single point of a slab in our DFT code (30 atoms): 33 s on 16 vCPUs (Intel Xeon).", "HSE06 band edges of SrCuAs, at listed points and over the zone, in our DFT code (6 atoms): 15 s on 16 vCPUs (AMD EPYC).", "HSE06 band edges of SrCuAs over the zone, without and with spin–orbit coupling, each started from r²SCAN, in our DFT code (6 atoms): 135 s on 16 vCPUs (Intel Xeon).", "HSE06 band edges of Bi₂Se₃, at listed points and over the zone, in our DFT code (5 atoms): 15 s on 16 vCPUs (AMD EPYC).", "HSE06 band edges of Bi₂Se₃ over the zone, without and with spin–orbit coupling, each started from r²SCAN, in our DFT code (5 atoms): 351 s on 16 vCPUs (Intel Xeon)."]}